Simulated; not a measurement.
{"material": "Cmcm TiSi₂(021) on Pnma SnS(100)", "family": "metals on semiconductors and insulators", "design": {"substrate": "SnS", "film": "TiSi2 Cmcm", "fit": 1}, "method": "One abrupt interface between two stoichiometric slabs in vacuum, at 0 K, with the film strained to the substrate. Indices are on the axes of each space group's standard setting. Each crystal was relaxed beforehand in r²SCAN+rVV10 in VASP. The learned potential PET-MAD ranked its faces and endings, and with D3 chose the arrangement, and but for magnetic metals and some other magnets set the film's thinning and inner displacements and each slab's far face, which DFT holds as they are. r²SCAN+rVV10 in our DFT code (PAW, 480 eV, dipole correction) relaxed up to 6 Å on each side of the interface, and the same atoms of each slab alone, for up to three pairs of endings. The values are those of the pair with the highest work of separation less the cost of its two cuts, which is the potential's less what the bare slabs gain in DFT. Band edges are those of the unstrained bulk crystals in HSE06, plus any spin–orbit shift from r²SCAN in VASP, lined up by the atoms' potentials in each slab's middle, and followed to the interface along any field there.", "check_against_measurements": {"summary": "The barriers were compared with published measurements on 249 pairs, whatever face was measured and with a pair's two barriers related by its measured gap, and were 0.45 eV off for electrons and 0.53 for holes (root mean square), with the largest misses on wide gaps. Their differences between two substrates under one metal beat predicting none, though for electrons only narrowly without the gaps of over 5 eV, but those between two metals on one substrate didn't: they were 0.44 eV off against 0.38, though 70% of those measured at 0.2 eV or more had the right sign. The works were compared with those of 62 pairs, mostly from liquid drops on ceramics or glass and then raised by 28% (the median by which the solid metals' calculated surface energies exceed their liquids' measured surface tensions), and were 0.76 J/m² too high on average, most of all on nitrides, SiC and diamond, and their differences were worse than predicting none (1.04 against 0.54 J/m²). The dipole is unchecked. Where two metals' barriers were calculated to differ by 0.65 eV or more, the measured difference was typically a third of that, so a ranking of metals is the calculation's, and may not hold in real contacts. The 25 electron barriers that were calculated at 0.6 eV or less, with 1.5 eV or more for holes, were 0.5 eV too low on average. About a fifth of the library was added after this comparison: most of its magnets, ordered alloys and semimetals, every crystal of over 24 atoms, and those with Pr, Nd or a noble gas. Eleven electron barriers with those metals, seven of them Cr's, were then 0.77 eV off, or 0.43 without Cr on BN, which was 2.2 eV too low. Three more were stopped unfinished.", "properties": {"electron barrier": {"bar": "missed, with an error in a change of substrate of 0.63 eV, against a bar of 0.40 and 1.31 for predicting no change", "least_change_taken_as_resolved": "0.65 eV"}, "hole barrier": {"bar": "missed, with an error in a change of substrate of 0.80 eV, against a bar of 0.40 and 1.71 for predicting no change", "least_change_taken_as_resolved": "0.8 eV"}}, "failed": {"a barrier's change between two metals on one substrate": "an error of 0.44 eV, against a bar of 0.40 and 0.38 for predicting no change", "work of separation": "an error in a change of 1.04 J/m², against a bar of 0.45 and 0.54 for predicting no change"}}, "known_limit": "Against measurements of liquid metals on crystals with a gap, this method's works of separation did worse than predicting no change. They are those of ideal, clean faces, and can be many times the measured ones, above all on diamond, SiC and nitrides.", "warnings": ["Nothing tests how far the two crystals would react in time, or whether this interface could be grown. Other faces, endings or oxygen contents can give very different values."], "substrate": {"formula": "SnS", "space_group": "Pnma", "lattice_lengths_A": [11.164, 3.962, 4.426], "face": "(100)", "cells_in_the_ending": 1, "outer_planes_before_relaxing": "Sn, S at 0.3 Å, S at 2.6 Å, Sn at 2.9 Å", "on_the_relaxed_bare_face": "each element's outermost atom lies at a depth of 0.0 Å for Sn and 0.4 Å for S", "hse06_gap_eV": 1.23, "r2scan_rvv10_gap_without_spin_orbit_coupling_eV": 1.05, "spin_orbit_coupling_included": true, "bare_ionisation_energy_eV": 4.74, "bare_electron_affinity_eV": 3.51}, "film": {"formula": "TiSi2", "space_group": "Cmcm", "lattice_lengths_A": [3.522, 13.501, 3.563], "face": "(021)", "cells_in_the_ending": 1, "outer_planes_before_relaxing": "Si, Si at 0.4 Å, Ti₂ at 1.2 Å, Si at 1.9 Å", "on_the_relaxed_bare_face": "each element's outermost atom lies at a depth of 0.0 Å for Si and 1.0 Å for Ti", "note": "The lattice lengths are the unstrained crystal's, and the bare levels the strained film's.", "bare_work_function_eV": 4.87}, "fit": "4 cells of TiSi₂(021) on 6 of SnS(100), with [11-2] along [010], in 105.2 Å² and 192 atoms; the film is strained by +2.5% and −4.6% in the plane and +0.8% along its normal", "values": {"electron_barrier_eV": 0.71, "hole_barrier_eV": 0.52, "work_of_separation_J_per_m2": 0.61, "shortest_distance_across_A": 2.56, "interface_dipole_eV": 0.65}, "standard_errors": {}, "definitions": {"electron_barrier_eV": "The substrate's conduction edge less the Fermi level.", "hole_barrier_eV": "The Fermi level less the substrate's valence edge.", "work_of_separation_J_per_m2": "The energy to part the interface into two relaxed slabs, with the film still strained.", "shortest_distance_across_A": "The shortest distance between an atom of the substrate and one of the film.", "interface_dipole_eV": "How far joining raises the film's levels against the substrate's, from where a common vacuum level puts them."}, "search": ["the learned potential PET-MAD, with D3's dispersion, relaxed 32 placings, and has a work of separation of 0.73 J/m² for this one", "SnS ends, before relaxing and in one cell of its face, in Sn, S at 0.3 Å, S at 2.6 Å, Sn at 2.9 Å", "TiSi₂ ends, before relaxing and in one cell of its face, in Si, Si at 0.4 Å, Ti₂ at 1.2 Å, Si at 1.9 Å"], "other_endings": [], "bonding": "shortest distance across 2.56 Å (Si–S, the film's atom first); contacts within 1.17 times their covalent radii and 0.7 Å of both atoms' shortest: Si–Sn 2.9 per nm² at 2.68–2.86 Å, Ti–Sn 2.9 per nm² at 3.17–3.44 Å", "structure": {"cell_A": [[-7.924, 0.0, 0.0], [-3.962, -13.278, 0.0], [0.0, 0.0, 48.0]], "symbols": "Sn S S Sn Sn S S Sn Sn S S Sn Sn S S Sn Sn S S Sn Sn S S Sn Sn S S Sn Sn S S Sn Sn S S Sn Sn S S Sn Sn S S Sn Sn S S Sn Sn S S Sn Sn S S Sn Sn S S Sn Sn S S Sn Sn S S Sn Sn S S Sn Sn S S Sn Sn S S Sn Sn S S Sn Sn S S Sn Sn S S Sn Sn S S Sn Si Si Ti Ti Si Si Si Si Ti Ti Si Si Si Si Ti Ti Si Si Si Si Ti Ti Si Si Si Si Ti Ti Si Si Si Si Ti Ti Si Si Si Si Ti Ti Si Si Si Si Ti Ti Si Si Si Si Ti Ti Si Si Si Si Ti Ti Si Si Si Si Ti Ti Si Si Si Si Ti Ti Si Si Si Si Ti Ti Si Si Si Si Ti Ti Si Si Si Si Ti Ti Si Si Si Si Ti Ti Si Si", "substrate_atoms": 96, "positions_from_the_learned_potential_A": [[-4.96, -4.88, 7.12], [-6.94, -6.62, 7.48], [-4.96, -4.42, 9.68], [-6.94, -7.11, 10.03], [-4.95, -6.08, 12.73], [-6.93, -8.78, 13.08], [-4.95, -6.57, 15.32], [-6.93, -8.3, 15.67], [-4.95, -4.98, 18.31], [-6.93, -6.71, 18.66], [-4.95, -4.5, 20.9], [-6.93, -7.2, 21.25], [-5.0, -6.05, 23.81], [-6.97, -8.84, 24.2], [-4.93, -6.58, 26.41], [-6.9, -8.27, 26.95], [-4.96, -0.46, 7.12], [-6.94, -2.19, 7.48], [-8.92, -13.27, 9.68], [-6.94, -2.69, 10.03], [-4.95, -1.66, 12.73], [-6.93, -4.36, 13.08], [-4.95, -2.14, 15.32], [-6.93, -3.87, 15.67], [-4.95, -0.56, 18.31], [-6.93, -2.28, 18.66], [-4.95, -0.07, 20.9], [-6.93, -2.77, 21.25], [-4.89, -1.52, 24.01], [-6.89, -4.29, 24.16], [-4.83, -2.03, 26.65], [-6.94, -4.0, 27.0], [-8.92, -4.88, 7.12], [-2.98, -6.62, 7.48], [-8.92, -4.42, 9.68], [-2.98, -7.11, 10.03], [-8.91, -6.08, 12.73], [-2.97, -8.78, 13.08], [-8.91, -6.57, 15.32], [-2.97, -8.3, 15.67], [-8.91, -4.98, 18.31], [-2.97, -6.71, 18.66], [-8.91, -4.5, 20.9], [-2.97, -7.2, 21.25], [-8.83, -6.0, 23.81], [-2.95, -8.79, 24.08], [-8.85, -6.39, 26.41], [-2.88, -8.18, 26.53], [-1.0, -0.46, 7.12], [-2.98, -2.19, 7.48], [-4.96, -13.27, 9.68], [-2.98, -2.69, 10.03], [-0.99, -1.66, 12.73], [-2.97, -4.36, 13.08], [-0.99, -2.14, 15.32], [-2.97, -3.87, 15.67], [-0.99, -0.56, 18.31], [-2.97, -2.28, 18.66], [-0.99, -0.07, 20.9], [-2.97, -2.77, 21.25], [-0.98, -1.63, 23.94], [-3.0, -4.33, 24.13], [-0.95, -2.25, 26.51], [-2.91, -3.92, 26.71], [-4.96, -9.31, 7.12], [-6.94, -11.04, 7.48], [-4.96, -8.84, 9.68], [-6.94, -11.54, 10.03], [-4.95, -10.51, 12.73], [-6.93, -13.21, 13.08], [-4.95, -11.0, 15.32], [-6.93, -12.72, 15.67], [-4.95, -9.41, 18.31], [-6.93, -11.13, 18.66], [-4.95, -8.92, 20.9], [-6.93, -11.62, 21.25], [-5.02, -10.58, 23.95], [-6.87, -13.11, 24.36], [-4.92, -10.85, 26.59], [-6.96, -12.55, 27.16], [-8.92, -9.31, 7.12], [-10.9, -11.04, 7.48], [-8.92, -8.84, 9.68], [-10.91, -11.54, 10.03], [-8.91, -10.51, 12.73], [-10.9, -13.21, 13.08], [-8.91, -11.0, 15.32], [-10.9, -12.72, 15.67], [-8.91, -9.41, 18.31], [-10.9, -11.13, 18.66], [-8.91, -8.92, 20.9], [-10.9, -11.62, 21.25], [-8.9, -10.55, 23.93], [-10.92, -13.21, 24.36], [-9.11, -10.98, 26.68], [-11.13, -12.77, 27.03], [-7.08, -3.65, 40.88], [-2.58, -4.31, 40.55], [-4.99, -4.92, 39.83], [-8.15, -5.64, 39.59], [-2.75, -6.15, 38.99], [-6.85, -3.59, 38.57], [-9.03, -4.04, 37.75], [-4.1, -4.72, 37.37], [-6.57, -5.29, 36.69], [-1.88, -5.99, 36.42], [-5.36, -3.23, 35.79], [-8.4, -3.94, 35.43], [-2.64, -4.38, 34.57], [-5.68, -5.09, 34.23], [-8.16, -5.65, 33.58], [-3.47, -6.35, 33.32], [-6.94, -3.6, 32.64], [-2.02, -4.29, 32.25], [-4.2, -4.74, 31.47], [-7.29, -5.47, 31.03], [-1.89, -6.03, 30.42], [-6.02, -3.42, 30.21], [-8.5, -4.0, 29.53], [-3.94, -4.67, 29.14], [-0.14, -0.33, 40.88], [-3.57, -0.99, 40.55], [-5.98, -1.6, 39.83], [-1.22, -2.32, 39.59], [-3.74, -2.83, 38.99], [-7.84, -0.27, 38.57], [-2.1, -0.72, 37.75], [-5.09, -1.4, 37.37], [-7.56, -1.97, 36.69], [-2.87, -2.67, 36.42], [-10.31, -13.19, 35.79], [-1.47, -0.62, 35.43], [-3.63, -1.06, 34.57], [-6.68, -1.77, 34.22], [-1.23, -2.33, 33.56], [-4.46, -3.02, 33.31], [-7.92, -0.28, 32.6], [-3.03, -0.96, 32.24], [-5.19, -1.41, 31.4], [-8.25, -2.14, 30.99], [-2.87, -2.68, 30.44], [-6.99, -0.06, 30.06], [-1.54, -0.7, 29.43], [-4.93, -1.47, 28.97], [-5.1, -10.29, 40.88], [-8.53, -10.95, 40.55], [-10.94, -11.56, 39.83], [-6.17, -12.28, 39.59], [-8.69, -12.79, 38.99], [-4.87, -10.23, 38.57], [-7.05, -10.68, 37.75], [-10.04, -11.36, 37.37], [-4.59, -11.93, 36.69], [-7.82, -12.63, 36.42], [-3.37, -9.87, 35.79], [-6.42, -10.58, 35.43], [-8.59, -11.02, 34.57], [-3.7, -11.75, 34.22], [-6.18, -12.3, 33.57], [-9.4, -13.0, 33.31], [-4.96, -10.26, 32.63], [-7.97, -10.95, 32.24], [-10.15, -11.4, 31.43], [-5.32, -12.14, 30.98], [-7.85, -12.68, 30.37], [-4.06, -10.06, 30.2], [-6.58, -10.62, 29.53], [-9.78, -11.19, 29.07], [-6.09, -6.97, 40.88], [-9.52, -7.63, 40.55], [-4.0, -8.24, 39.83], [-7.16, -8.96, 39.59], [-9.68, -9.47, 38.99], [-5.86, -6.91, 38.57], [-8.04, -7.36, 37.75], [-3.11, -8.04, 37.37], [-5.58, -8.61, 36.69], [-8.82, -9.31, 36.42], [-4.36, -6.55, 35.79], [-7.41, -7.26, 35.43], [-9.58, -7.7, 34.57], [-4.69, -8.42, 34.22], [-7.18, -8.98, 33.57], [-10.4, -9.68, 33.32], [-5.95, -6.92, 32.65], [-8.97, -7.6, 32.27], [-3.24, -8.07, 31.49], [-6.29, -8.79, 31.04], [-8.82, -9.31, 30.49], [-5.02, -6.73, 30.19], [-7.51, -7.31, 29.54], [-2.92, -8.06, 29.17]], "relaxed_positions_A": [[-4.96, -4.88, 7.12], [-6.94, -6.62, 7.48], [-4.96, -4.42, 9.68], [-6.94, -7.11, 10.03], [-4.95, -6.08, 12.73], [-6.93, -8.78, 13.08], [-4.95, -6.57, 15.32], [-6.93, -8.3, 15.67], [-4.95, -4.98, 18.31], [-6.93, -6.71, 18.66], [-4.95, -4.5, 20.9], [-6.93, -7.2, 21.25], [-4.98, -6.06, 23.8], [-6.94, -8.87, 24.23], [-4.92, -6.58, 26.39], [-6.88, -8.29, 26.95], [-4.96, -0.46, 7.12], [-6.94, -2.19, 7.48], [-8.92, -13.27, 9.68], [-6.94, -2.69, 10.03], [-4.95, -1.66, 12.73], [-6.93, -4.36, 13.08], [-4.95, -2.14, 15.32], [-6.93, -3.87, 15.67], [-4.95, -0.56, 18.31], [-6.93, -2.28, 18.66], [-4.95, -0.07, 20.9], [-6.93, -2.77, 21.25], [-4.88, -1.53, 23.94], [-6.86, -4.3, 24.18], [-4.83, -2.02, 26.59], [-6.89, -3.96, 26.96], [-8.92, -4.88, 7.12], [-2.98, -6.62, 7.48], [-8.92, -4.42, 9.68], [-2.98, -7.11, 10.03], [-8.91, -6.08, 12.73], [-2.97, -8.78, 13.08], [-8.91, -6.57, 15.32], [-2.97, -8.3, 15.67], [-8.91, -4.98, 18.31], [-2.97, -6.71, 18.66], [-8.91, -4.5, 20.9], [-2.97, -7.2, 21.25], [-8.82, -6.0, 23.8], [-2.94, -8.81, 24.11], [-8.82, -6.41, 26.39], [-2.86, -8.16, 26.54], [-1.0, -0.46, 7.12], [-2.98, -2.19, 7.48], [-4.96, -13.27, 9.68], [-2.98, -2.69, 10.03], [-0.99, -1.66, 12.73], [-2.97, -4.36, 13.08], [-0.99, -2.14, 15.32], [-2.97, -3.87, 15.67], [-0.99, -0.56, 18.31], [-2.97, -2.28, 18.66], [-0.99, -0.07, 20.9], [-2.97, -2.77, 21.25], [-0.96, -1.62, 23.89], [-2.98, -4.35, 24.19], [-0.93, -2.23, 26.46], [-2.91, -3.86, 26.72], [-4.96, -9.31, 7.12], [-6.94, -11.04, 7.48], [-4.96, -8.84, 9.68], [-6.94, -11.54, 10.03], [-4.95, -10.51, 12.73], [-6.93, -13.21, 13.08], [-4.95, -11.0, 15.32], [-6.93, -12.72, 15.67], [-4.95, -9.41, 18.31], [-6.93, -11.13, 18.66], [-4.95, -8.92, 20.9], [-6.93, -11.62, 21.25], [-5.0, -10.61, 23.91], [-6.86, -13.14, 24.41], [-4.88, -10.93, 26.52], [-6.93, -12.53, 27.13], [-8.92, -9.31, 7.12], [-10.9, -11.04, 7.48], [-8.92, -8.84, 9.68], [-10.91, -11.54, 10.03], [-8.91, -10.51, 12.73], [-10.9, -13.21, 13.08], [-8.91, -11.0, 15.32], [-10.9, -12.72, 15.67], [-8.91, -9.41, 18.31], [-10.9, -11.13, 18.66], [-8.91, -8.92, 20.9], [-10.9, -11.62, 21.25], [-8.88, -10.57, 23.93], [-10.89, -13.22, 24.32], [-9.08, -10.97, 26.64], [-11.06, -12.84, 26.99], [-7.06, -3.63, 40.97], [-2.57, -4.28, 40.64], [-4.98, -4.9, 39.92], [-8.14, -5.61, 39.68], [-2.73, -6.13, 39.08], [-6.84, -3.56, 38.66], [-9.02, -4.02, 37.84], [-4.08, -4.69, 37.45], [-6.56, -5.26, 36.77], [-1.87, -5.96, 36.5], [-5.34, -3.2, 35.87], [-8.39, -3.91, 35.52], [-2.63, -4.36, 34.66], [-5.69, -5.07, 34.28], [-8.18, -5.62, 33.66], [-3.46, -6.34, 33.38], [-6.95, -3.59, 32.69], [-2.03, -4.26, 32.32], [-4.21, -4.75, 31.51], [-7.33, -5.47, 31.06], [-1.95, -6.01, 30.5], [-6.05, -3.42, 30.24], [-8.54, -4.01, 29.56], [-3.94, -4.67, 29.18], [-0.13, -0.31, 40.97], [-3.56, -0.96, 40.64], [-5.97, -1.58, 39.92], [-1.2, -2.29, 39.68], [-3.72, -2.81, 39.08], [-7.83, -0.25, 38.66], [-2.08, -0.7, 37.84], [-5.07, -1.37, 37.45], [-7.55, -1.95, 36.77], [-2.86, -2.64, 36.5], [-10.29, -13.16, 35.87], [-1.45, -0.59, 35.52], [-3.62, -1.04, 34.66], [-6.68, -1.74, 34.27], [-1.25, -2.3, 33.64], [-4.45, -3.01, 33.36], [-7.94, -0.26, 32.66], [-3.05, -0.92, 32.3], [-5.2, -1.41, 31.47], [-8.31, -2.13, 31.02], [-2.93, -2.66, 30.52], [-7.03, -0.06, 30.11], [-1.57, -0.72, 29.45], [-4.95, -1.44, 29.08], [-5.08, -10.26, 40.97], [-8.51, -10.92, 40.64], [-10.92, -11.54, 39.92], [-6.15, -12.25, 39.68], [-8.68, -12.77, 39.08], [-4.86, -10.2, 38.66], [-7.04, -10.66, 37.84], [-10.03, -11.33, 37.45], [-4.58, -11.9, 36.77], [-7.81, -12.6, 36.5], [-3.36, -9.84, 35.87], [-6.4, -10.55, 35.52], [-8.57, -10.99, 34.66], [-3.71, -11.72, 34.27], [-6.2, -12.27, 33.65], [-9.4, -12.98, 33.37], [-4.98, -10.25, 32.68], [-7.98, -10.93, 32.31], [-10.17, -11.4, 31.5], [-5.38, -12.13, 30.99], [-7.93, -12.65, 30.42], [-4.09, -10.05, 30.24], [-6.57, -10.61, 29.52], [-9.84, -11.2, 29.16], [-6.07, -6.94, 40.97], [-9.5, -7.6, 40.64], [-3.99, -8.22, 39.92], [-7.14, -8.93, 39.68], [-9.67, -9.45, 39.08], [-5.85, -6.88, 38.66], [-8.03, -7.34, 37.84], [-3.09, -8.01, 37.45], [-5.57, -8.58, 36.77], [-8.8, -9.28, 36.5], [-4.35, -6.52, 35.87], [-7.4, -7.23, 35.52], [-9.56, -7.68, 34.66], [-4.7, -8.4, 34.28], [-7.2, -8.95, 33.65], [-10.39, -9.67, 33.38], [-5.97, -6.91, 32.7], [-8.99, -7.57, 32.34], [-3.25, -8.07, 31.55], [-6.35, -8.79, 31.06], [-8.9, -9.3, 30.56], [-5.04, -6.74, 30.23], [-7.54, -7.32, 29.56], [-2.96, -8.05, 29.22]], "largest_force_eV_per_A": 0.024}, "run_times": ["structure search with the learned potential PET-MAD and D3 (192 atoms): 316 s on 16 vCPUs (Intel Xeon).", "r²SCAN+rVV10 potentials and edges of a bulk crystal in our DFT code (8 atoms): 8 s on 16 vCPUs (Intel Xeon).", "HSE06 band edges of a bulk crystal in our DFT code (8 atoms): 20 s on 16 vCPUs (Intel Xeon).", "r²SCAN+rVV10 relaxation of a slab in our DFT code, 3 runs (96 to 192 atoms): 69 to 309 s each on 16 vCPUs (AMD EPYC, Intel Xeon).", "r²SCAN+rVV10 single point of a slab in our DFT code (192 atoms): 354 s on 60 vCPUs (AMD EPYC).", "r²SCAN+rVV10 single point of a slab in our DFT code, 2 runs (96 atoms): 132 to 218 s each on 16 vCPUs (AMD EPYC, Intel Xeon)."]}